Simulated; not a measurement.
{"series": "Paramagnetic Au on a site of a group-IV crystal, at the charge +2, with S = 1/2", "what_changes": "the host or the site, and with them perhaps the atom that holds the spin", "about": "These values are gathered from the members' own records, and the series may have further members that aren't given here. A pair of members is compared in the methods that have both. The methods disagree on it if two put it in opposite orders, each by more than any stated margin, and it's otherwise too close to tell if one is within that margin. Signs are counted likewise. A percentage is null where the mean size is within the margin. Agreement between methods doesn't show that they're right.", "quantities": [{"quantity": "the isotropic hyperfine coupling of ¹⁹⁷Au, in MHz", "methods_and_checks": ["These are calculated by DFT in VASP, in HSE06, a dielectric-dependent PBE0, r²SCAN and PBEsol, all at HSE06's static structure, with no spin–orbit coupling. Even in the hybrids, a small isotropic part can be off by tens of per cent or more for that reason, as each record's tests on radicals show. Each cell has one k-point. For the same spin density a coupling goes as 1/S. Against measured couplings, HSE06's median error in size was 7% for nuclei other than transition-metal guests' own, which passed our check, and 39% for those, which missed it: d³ and d⁵ ions were too small, and the d⁷ and d⁸ ions of Co, Ni and Cu too large."], "members": [{"member": "Au_C(+2) in diamond", "HSE06": -40.0, "DD-PBE0": -31.4, "r²SCAN": -48.9, "PBEsol": -3.2}, {"member": "Au_Si(+2) in 3C-SiC", "note": "its own record has a further note", "HSE06": -74.6, "DD-PBE0": -62.1, "r²SCAN": -69.3}]}, {"quantity": "the net spin in the space that is nearer to the guest than to any other atom, in electrons", "methods_and_checks": ["These are calculated by DFT in VASP, in HSE06, a dielectric-dependent PBE0, r²SCAN and PBEsol, all at HSE06's static structure, with no spin–orbit coupling. Even in the hybrids, a small isotropic part can be off by tens of per cent or more for that reason, as each record's tests on radicals show. Each cell has one k-point. For the same spin density a coupling goes as 1/S. Against measured couplings, HSE06's median error in size was 7% for nuclei other than transition-metal guests' own, which passed our check, and 39% for those, which missed it: d³ and d⁵ ions were too small, and the d⁷ and d⁸ ions of Co, Ni and Cu too large."], "members": [{"member": "Au_C(+2) in diamond", "HSE06": 0.16, "DD-PBE0": 0.163, "r²SCAN": 0.159, "PBEsol": 0.165}, {"member": "Au_Si(+2) in 3C-SiC", "note": "its own record has a further note", "HSE06": 0.173, "DD-PBE0": 0.176, "r²SCAN": 0.179, "PBEsol": 0.17}], "agreement": {"margin": 0.02, "all methods": {"on_each_member's_sign": {"agree": 2, "disagree": 0}, "on_each_pair's_order": {"agree": 0, "disagree": 0, "too_close_to_tell": 1}}, "DD-PBE0 against HSE06": {"on_each_member's_sign": {"agree": 2, "disagree": 0}, "on_each_pair's_order": {"agree": 0, "disagree": 0, "too_close_to_tell": 1}, "mean_difference": 0.003, "mean_absolute_difference_as_percent_of_the_mean_size": 1.8, "mean_absolute_difference_in_changes_between_members_as_percent_of_their_mean_size": null}, "r²SCAN against HSE06": {"on_each_member's_sign": {"agree": 2, "disagree": 0}, "on_each_pair's_order": {"agree": 0, "disagree": 0, "too_close_to_tell": 1}, "mean_difference": 0.0025, "mean_absolute_difference_as_percent_of_the_mean_size": 2.1, "mean_absolute_difference_in_changes_between_members_as_percent_of_their_mean_size": null}, "PBEsol against HSE06": {"on_each_member's_sign": {"agree": 2, "disagree": 0}, "on_each_pair's_order": {"agree": 0, "disagree": 0, "too_close_to_tell": 1}, "mean_difference": 0.001, "mean_absolute_difference_as_percent_of_the_mean_size": 2.4, "mean_absolute_difference_in_changes_between_members_as_percent_of_their_mean_size": null}}}]}